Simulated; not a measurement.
{"material": "P6₃/mmc InGaO₃(0001) on Fd-3m Ag₂MoO₄(111)", "family": "junctions of semiconductors and insulators", "design": {"substrate": "Ag2MoO4", "film": "InGaO3", "fit": 1}, "method": "One abrupt interface between two stoichiometric slabs in vacuum, at 0 K, with the film strained to the substrate. Indices are on the axes of each space group's standard setting. Each crystal was relaxed beforehand in r²SCAN+rVV10 in VASP. The learned potential PET-MAD ranked its faces and endings, and with D3 chose the arrangement, and but for magnetic metals and some other magnets set the film's thinning and inner displacements and each slab's far face, which DFT holds as they are. r²SCAN+rVV10 in our DFT code (PAW, 480 eV, dipole correction) relaxed up to 6 Å on each side of the interface, and the same atoms of each slab alone, for up to three pairs of endings. The values are those of the pair with the highest work of separation less the cost of its two cuts, which is the potential's less what the bare slabs gain in DFT. That pair's bare film is then compared, by its shape, with a table, made once beforehand, of the substrates that this library's calculations relaxed for the same cut of its face. Here the most like of them lies clearly above the lowest in a cell that tiles this one, of those with no more paired anions. So the film is also started from that lowest slab, strained to fit, and relaxed and run in the same way as the search's. It ends 0.11 J/m² lower, so the work of separation, the film's bare levels and the dipole are that film's. The field that carries the film's band edges to the interface in the joined cell is still fitted with the search's own film. Band edges are those of the unstrained bulk crystals in HSE06, plus any spin–orbit shift, lined up by the atoms' potentials in each slab's middle, and followed to the interface along any field there. The spin–orbit shifts of Ag₂MoO₄ and InGaO₃ are from r²SCAN in VASP.", "check_against_measurements": {"summary": "The valence offsets were compared with published measurements on 103 pairs, whatever face was measured, and the conduction offsets on 40, many of them derived from measured gaps. They were 0.91 and 0.93 eV off (root mean square). Half of the valence offsets were within 0.38 eV, but 19 missed by over 1 eV, and the worst by 3.9 eV. Sorted afterwards, those with a face that is said to be made neutral by a partly filled plane, or with a warning of a field, did no better than predicting no change, and those with a gap of over 6 eV were about 1.2 eV off. The work and the dipole are unchecked. About a fifth of the library was added after this comparison: most of its magnets, ordered alloys and semimetals, every crystal of over 24 atoms, and those with Pr, Nd or a noble gas.", "properties": {"valence offset": {"bar": "missed, with a mean error in a change of 0.92 eV, against a bar of 0.35 and 1.76 for predicting no change", "least_change_taken_as_resolved": "0.95 eV"}, "conduction offset": {"bar": "missed, with a mean error in a change of 0.70 eV, against a bar of 0.35 and 1.42 for predicting no change", "least_change_taken_as_resolved": "0.95 eV"}}}, "known_limit": "Our DFT code often warns that a k-mesh, which is shifted off Γ, lacks the crystal's symmetry. For 107 bulk crystals with that warning, the HSE06 gaps were within 0.1 eV of VASP's. Its effect on the slabs is untested.", "warnings": ["Nothing tests how far the two crystals would react in time, or whether this interface could be grown. Other faces, endings or oxygen contents can give very different values."], "caution": "Some of these results are doubtful; see the notes after them.", "substrate": {"formula": "Ag2MoO4", "space_group": "Fd-3m", "lattice_lengths_A": [9.24, 9.24, 9.24], "face": "(111)", "cells_in_the_ending": 2, "outer_planes_before_relaxing": "Ag₃, O₈ at 1.4 Å, Mo₂ at 2.0 Å, Ag₂ at 2.7 Å", "on_the_relaxed_bare_face": "each element's outermost atom lies at a depth of 0.0 Å for O, 0.7 Å for Ag and 1.2 Å for Mo", "hse06_gap_eV": 3.5, "r2scan_rvv10_gap_without_spin_orbit_coupling_eV": 2.34, "spin_orbit_coupling_included": true, "bare_ionisation_energy_eV": 6.94, "bare_electron_affinity_eV": 3.44}, "film": {"formula": "InGaO3", "space_group": "P6_3/mmc", "lattice_lengths_A": [3.322, 3.322, 12.027], "face": "(0001)", "cells_in_the_ending": 2, "outer_planes_before_relaxing": "GaO, O₂ at 2.0 Å", "on_the_relaxed_bare_face": "each element's outermost atom lies at a depth of 0.0 Å for O, 0.7 Å for Ga and 3.4 Å for In", "note": "The lattice lengths are the unstrained crystal's, and the bare levels the strained film's.", "hse06_gap_eV": 3.29, "r2scan_rvv10_gap_without_spin_orbit_coupling_eV": 2.19, "spin_orbit_coupling_included": true, "bare_ionisation_energy_eV": 10.15, "bare_electron_affinity_eV": 6.86}, "fit": "8 cells of InGaO₃(0001) on 2 of Ag₂MoO₄(111), with [11-20] along [1-10], in 73.9 Å² and 232 atoms; the film is strained by −1.7% and −1.7% in the plane and +1.6% along its normal", "values": {"valence_offset_eV": -1.75, "conduction_offset_eV": -1.96, "work_of_separation_J_per_m2": 1.16, "shortest_distance_across_A": 1.88, "interface_dipole_eV": 1.46, "alignment": "staggered (type II), with the lower conduction edge in InGaO₃ and the higher valence edge in Ag₂MoO₄"}, "standard_errors": {}, "definitions": {"valence_offset_eV": "The film's valence edge less the substrate's.", "conduction_offset_eV": "The film's conduction edge less the substrate's.", "work_of_separation_J_per_m2": "The energy to part the interface into two relaxed slabs, with the film still strained.", "shortest_distance_across_A": "The shortest distance between an atom of the substrate and one of the film.", "interface_dipole_eV": "How far joining raises the film's levels against the substrate's, from where a common vacuum level puts them."}, "search": ["the learned potential PET-MAD, with D3's dispersion, relaxed 48 placings of 2 pairs of endings, and has a work of separation of 1.28 J/m² for this one, against its own bare slabs", "Ag₂MoO₄(111) is made neutral by a partly filled outer plane, and ends, before relaxing and in 2 cells of its face, in Ag₃, O₈ at 1.4 Å, Mo₂ at 2.0 Å, Ag₂ at 2.7 Å", "InGaO₃(0001) is made neutral by a partly filled outer plane, and ends, before relaxing and in 2 cells of its face, in GaO, O₂ at 2.0 Å"], "other_endings": ["with Ag₂MoO₄ ending in O₂, Ag at 1.1 Å, Mo₂ at 1.8 Å, O₆ at 2.4 Å, the search's own cells rank 0.21 J/m² behind in the same DFT, and that pair was taken no further"], "bonding": "shortest distance across 1.88 Å (Ga–O, the film's atom first); contacts within 1.17 times their covalent radii and 0.7 Å of both atoms' shortest: Ga–O 5.4 per nm² at 1.88–1.95 Å, O–Ag 8.1 per nm² at 2.15–2.36 Å", "structure": {"cell_A": [[-3.267, 5.658, 0.0], [-9.8, -5.658, 0.0], [0.0, 0.0, 53.76]], "symbols": "Ag Ag Ag O O O O O O O O Mo Mo Ag Ag Mo Mo O O O O O O O O Ag Ag Ag Ag Ag Ag O O O O O O O O Mo Mo Ag Ag Mo Mo O O O O O O O O Ag Ag Ag Ag Ag Ag O O O O O O O O Mo Mo Ag Ag Mo Mo O O O O O O O O Ag Ag Ag Ag Ag Ag O O O O O O O O Mo Mo Ag Ag Mo Mo O O O O O O O O Ag Ag Ag Ga O O O In In O O Ga O Ga O O O In In O O Ga O Ga O O O In In O O O Ga Ga O O O In In O O Ga O Ga O O O In In O O Ga O Ga O O O In In O O O Ga Ga O O O In In O O Ga O Ga O O O In In O O Ga O Ga O O O In In O O O Ga Ga O O O In In O O Ga O Ga O O O In In O O Ga O Ga O O O In In O O O Ga", "substrate_atoms": 112, "positions_from_the_learned_potential_A": [[-4.5, -1.57, 7.06], [-4.54, 4.91, 6.79], [-11.58, -1.03, 7.05], [-8.28, 1.3, 8.08], [-11.13, 0.97, 7.76], [-6.6, -2.03, 7.72], [-1.97, 1.0, 7.67], [-4.78, 0.67, 7.26], [-3.35, 3.17, 6.5], [-5.9, 3.32, 7.99], [-9.81, -1.98, 8.1], [-6.56, -3.66, 8.44], [-3.54, 1.83, 7.72], [-9.8, -5.32, 9.1], [-6.61, -0.05, 8.97], [-6.12, 3.53, 9.76], [-9.91, -1.84, 9.83], [-6.74, -3.55, 10.22], [-3.74, 2.32, 9.4], [-4.38, -1.29, 10.05], [-4.89, 4.62, 10.44], [-6.28, 1.93, 10.55], [-11.4, -0.95, 10.3], [-8.48, -0.96, 10.42], [-9.98, -3.5, 10.52], [-1.73, 0.95, 11.75], [-8.16, -4.69, 11.78], [-3.2, 3.48, 11.67], [-8.26, 1.03, 11.69], [-4.66, 0.81, 11.62], [-6.47, -1.68, 11.62], [-5.08, 2.93, 13.13], [-4.72, -2.73, 13.13], [-3.27, -0.21, 13.13], [-8.35, -2.73, 13.13], [-11.25, -2.73, 13.13], [-9.8, -0.21, 13.13], [-0.0, 0.0, 13.27], [-6.53, 0.0, 13.27], [-3.27, -1.89, 13.72], [-9.8, -1.89, 13.72], [-6.53, -3.77, 14.39], [-3.27, 1.89, 14.39], [-0.0, 0.0, 15.05], [-6.53, 0.0, 15.05], [-3.27, -1.89, 15.5], [-9.8, -1.89, 15.5], [-1.45, 0.84, 15.65], [-8.35, -4.82, 15.65], [-3.27, 3.98, 15.65], [-7.99, 0.84, 15.65], [-5.08, 0.84, 15.65], [-6.53, -1.68, 15.65], [-8.17, -2.83, 17.05], [-8.17, 2.83, 17.05], [-9.8, 0.0, 17.05], [-4.9, 2.83, 17.05], [-1.63, 2.83, 17.05], [-3.27, 0.0, 17.05], [-11.61, -0.84, 18.46], [-1.45, -0.84, 18.46], [-9.8, -3.98, 18.46], [-5.08, -0.84, 18.46], [-7.99, -0.84, 18.46], [-6.53, 1.68, 18.46], [-6.53, -3.77, 18.61], [-3.27, 1.89, 18.61], [-0.0, 0.0, 19.05], [-6.53, 0.0, 19.05], [-3.27, -1.89, 19.72], [-9.8, -1.89, 19.72], [-6.53, -3.77, 20.39], [-3.27, 1.89, 20.39], [-0.0, 0.0, 20.83], [-6.53, 0.0, 20.83], [-7.99, -2.93, 20.98], [-5.08, -2.93, 20.98], [-9.8, 0.21, 20.98], [-4.72, 2.73, 20.98], [-1.81, 2.73, 20.98], [-3.27, 0.21, 20.98], [-4.81, -1.01, 22.42], [-1.83, -0.96, 22.46], [-6.59, 2.05, 22.47], [-11.36, -0.98, 22.46], [-8.4, -1.01, 22.49], [-9.89, -3.58, 22.46], [-8.38, 1.04, 23.8], [-8.08, -4.57, 23.49], [-6.56, -2.06, 23.49], [-1.8, 1.09, 23.87], [-4.72, 1.05, 23.45], [-3.32, 3.6, 23.47], [-5.94, 3.32, 24.76], [-9.09, -2.06, 25.0], [-6.66, -3.72, 24.16], [-3.37, 1.96, 24.17], [-0.3, 0.29, 25.37], [-6.92, 0.05, 25.24], [-3.54, -1.74, 26.14], [-10.14, -1.64, 26.32], [-6.79, -3.65, 25.86], [-3.58, 2.06, 25.87], [-4.89, -0.91, 25.49], [-2.66, -0.39, 27.09], [-7.6, 2.62, 27.18], [-11.5, -0.92, 25.55], [-9.43, -0.36, 27.43], [-10.81, -3.11, 27.22], [-2.97, 2.03, 28.14], [-4.43, -0.32, 28.48], [-9.56, 1.84, 28.16], [-2.12, 1.19, 46.53], [-3.01, -0.18, 47.26], [-4.87, 0.9, 44.7], [-1.7, 0.95, 44.77], [-4.88, 2.79, 43.72], [-3.32, -0.0, 43.54], [-4.92, -0.96, 42.51], [-4.92, 4.7, 42.6], [-4.92, -0.96, 40.58], [-4.92, 2.81, 40.58], [-4.92, 4.7, 40.58], [-3.29, -0.02, 40.58], [-4.92, -0.96, 38.61], [-4.92, 4.7, 38.61], [-4.92, 2.81, 37.53], [-3.29, -0.02, 37.53], [-4.92, 0.93, 36.44], [-1.65, 0.93, 36.44], [-4.92, 0.93, 34.47], [-4.92, 2.81, 34.47], [-1.65, 0.93, 34.47], [-3.29, -0.02, 34.47], [-4.94, 0.96, 32.51], [-1.62, 0.93, 32.47], [-4.9, 2.81, 31.41], [-3.29, -0.0, 31.48], [-4.94, -0.95, 30.46], [-1.65, -0.94, 30.24], [-5.11, 2.93, 27.91], [-4.6, 4.62, 28.4], [-3.75, -1.64, 46.53], [-7.91, 2.65, 47.26], [-6.5, -1.93, 44.7], [-3.34, -1.88, 44.77], [-6.52, -0.04, 43.72], [-4.95, -2.83, 43.54], [-9.82, 1.87, 42.51], [-6.56, 1.87, 42.6], [-9.82, 1.87, 40.58], [-6.55, -0.02, 40.58], [-6.55, 1.87, 40.58], [-8.19, 2.81, 40.58], [-9.82, 1.87, 38.61], [-6.55, 1.87, 38.61], [-6.55, -0.02, 37.53], [-8.19, 2.81, 37.53], [-6.55, -1.9, 36.44], [-6.55, 3.76, 36.44], [-6.56, -1.9, 34.47], [-6.56, -0.02, 34.47], [-6.56, 3.76, 34.47], [-8.19, 2.81, 34.47], [-6.58, -1.9, 32.52], [-6.53, 3.73, 32.47], [-6.55, -0.02, 31.51], [-4.95, -2.85, 31.46], [-6.55, -3.77, 30.38], [-6.58, 1.86, 30.26], [-6.63, 0.04, 27.84], [-6.43, 1.78, 28.42], [-8.65, 1.19, 46.53], [-9.54, -0.18, 47.26], [-11.4, 0.9, 44.7], [-8.24, 0.95, 44.77], [-8.15, -2.87, 43.72], [-9.85, -0.0, 43.54], [-11.45, -0.96, 42.51], [-8.19, -0.96, 42.6], [-11.45, -0.96, 40.58], [-8.19, -2.85, 40.58], [-8.19, -0.96, 40.58], [-9.82, -0.02, 40.58], [-11.45, -0.96, 38.61], [-8.19, -0.96, 38.61], [-8.19, -2.85, 37.53], [-9.82, -0.02, 37.53], [-11.45, 0.93, 36.44], [-8.19, 0.93, 36.44], [-11.46, 0.93, 34.47], [-8.19, -2.85, 34.47], [-8.19, 0.93, 34.47], [-9.82, -0.02, 34.47], [-8.2, -4.71, 32.51], [-8.19, 0.91, 32.49], [-8.18, -2.86, 31.44], [-9.87, -0.02, 31.39], [-11.47, -0.97, 30.38], [-8.15, -0.93, 30.29], [-8.31, -2.73, 27.92], [-7.99, -1.03, 28.46], [-10.28, -1.64, 46.53], [-11.17, -3.01, 47.26], [-3.24, 3.72, 44.7], [-9.87, -1.88, 44.77], [-3.25, 5.62, 43.72], [-1.68, 2.83, 43.54], [-3.29, 1.87, 42.51], [-9.82, -3.79, 42.6], [-3.29, 1.87, 40.58], [-3.29, 5.64, 40.58], [-9.82, -3.79, 40.58], [-1.65, 2.81, 40.58], [-3.29, 1.87, 38.61], [-9.82, -3.79, 38.61], [-3.29, 5.64, 37.53], [-1.65, 2.81, 37.53], [-3.29, 3.76, 36.44], [-9.82, -1.9, 36.44], [-3.29, 3.76, 34.47], [-3.29, 5.64, 34.47], [-9.82, -1.9, 34.47], [-1.65, 2.81, 34.47], [-3.32, 3.75, 32.5], [-9.79, -1.92, 32.47], [-3.25, 5.62, 31.43], [-1.67, 2.84, 31.38], [-3.3, 1.84, 30.36], [-9.81, -3.81, 30.25], [-13.04, -0.01, 27.84], [-9.56, -3.96, 28.41]], "relaxed_positions_A": [[-4.5, -1.57, 7.06], [-4.54, 4.91, 6.79], [-11.58, -1.03, 7.05], [-8.28, 1.3, 8.08], [-11.13, 0.97, 7.76], [-6.6, -2.03, 7.72], [-1.97, 1.0, 7.67], [-4.78, 0.67, 7.26], [-3.35, 3.17, 6.5], [-5.9, 3.32, 7.99], [-9.81, -1.98, 8.1], [-6.56, -3.66, 8.44], [-3.54, 1.83, 7.72], [-9.8, -5.32, 9.1], [-6.61, -0.05, 8.97], [-6.12, 3.53, 9.76], [-9.91, -1.84, 9.83], [-6.74, -3.55, 10.22], [-3.74, 2.32, 9.4], [-4.38, -1.29, 10.05], [-4.89, 4.62, 10.44], [-6.28, 1.93, 10.55], [-11.4, -0.95, 10.3], [-8.48, -0.96, 10.42], [-9.98, -3.5, 10.52], [-1.73, 0.95, 11.75], [-8.16, -4.69, 11.78], [-3.2, 3.48, 11.67], [-8.26, 1.03, 11.69], [-4.66, 0.81, 11.62], [-6.47, -1.68, 11.62], [-5.08, 2.93, 13.13], [-4.72, -2.73, 13.13], [-3.27, -0.21, 13.13], [-8.35, -2.73, 13.13], [-11.25, -2.73, 13.13], [-9.8, -0.21, 13.13], [0.0, 0.0, 13.27], [-6.53, 0.0, 13.27], [-3.27, -1.89, 13.72], [-9.8, -1.89, 13.72], [-6.53, -3.77, 14.39], [-3.27, 1.89, 14.39], [0.0, 0.0, 15.05], [-6.53, 0.0, 15.05], [-3.27, -1.89, 15.5], [-9.8, -1.89, 15.5], [-1.45, 0.84, 15.65], [-8.35, -4.82, 15.65], [-3.27, 3.98, 15.65], [-7.99, 0.84, 15.65], [-5.08, 0.84, 15.65], [-6.53, -1.68, 15.65], [-8.17, -2.83, 17.05], [-8.17, 2.83, 17.05], [-9.8, 0.0, 17.05], [-4.9, 2.83, 17.05], [-1.63, 2.83, 17.05], [-3.27, 0.0, 17.05], [-11.61, -0.84, 18.46], [-1.45, -0.84, 18.46], [-9.8, -3.98, 18.46], [-5.08, -0.84, 18.46], [-7.99, -0.84, 18.46], [-6.53, 1.68, 18.46], [-6.53, -3.77, 18.61], [-3.27, 1.89, 18.61], [0.0, 0.0, 19.05], [-6.53, 0.0, 19.05], [-3.27, -1.89, 19.72], [-9.8, -1.89, 19.72], [-6.53, -3.77, 20.39], [-3.27, 1.89, 20.39], [0.0, 0.0, 20.83], [-6.53, 0.0, 20.83], [-7.99, -2.93, 20.98], [-5.08, -2.93, 20.98], [-9.8, 0.21, 20.98], [-4.72, 2.73, 20.98], [-1.81, 2.73, 20.98], [-3.27, 0.21, 20.98], [-4.84, -0.98, 22.38], [-1.79, -0.95, 22.44], [-6.61, 2.02, 22.44], [-11.36, -0.95, 22.42], [-8.35, -1.02, 22.45], [-9.93, -3.64, 22.39], [-8.45, 1.01, 23.78], [-8.15, -4.52, 23.51], [-6.53, -2.06, 23.56], [-1.87, 1.07, 23.9], [-4.77, 1.06, 23.48], [-3.27, 3.6, 23.47], [-5.89, 3.41, 24.67], [-9.02, -1.87, 25.12], [-6.7, -3.73, 24.2], [-3.41, 1.98, 24.2], [-0.32, 0.27, 25.3], [-6.9, -0.02, 25.12], [-3.47, -1.73, 26.08], [-10.18, -1.57, 26.37], [-6.81, -3.73, 25.91], [-3.6, 2.09, 25.91], [-4.85, -0.87, 25.52], [-2.62, -0.39, 27.08], [-7.53, 2.56, 27.03], [-11.54, -0.9, 25.57], [-9.54, -0.36, 27.6], [-10.77, -3.12, 27.19], [-2.96, 1.96, 28.13], [-4.47, -0.4, 28.42], [-9.43, 1.97, 28.18], [-2.11, 1.19, 46.52], [-3.0, -0.18, 47.25], [-4.86, 0.9, 44.69], [-1.7, 0.96, 44.76], [-4.88, 2.79, 43.71], [-3.31, -0.0, 43.53], [-4.91, -0.96, 42.5], [-4.92, 4.7, 42.59], [-4.91, -0.96, 40.57], [-4.91, 2.81, 40.57], [-4.91, 4.7, 40.57], [-3.28, -0.02, 40.57], [-4.91, -0.96, 38.6], [-4.91, 4.7, 38.6], [-4.91, 2.81, 37.52], [-3.28, -0.01, 37.52], [-4.91, 0.93, 36.44], [-1.65, 0.93, 36.44], [-4.91, 0.93, 34.46], [-4.91, 2.81, 34.46], [-1.65, 0.93, 34.46], [-3.28, -0.02, 34.46], [-4.93, 0.96, 32.51], [-1.62, 0.93, 32.47], [-4.9, 2.81, 31.38], [-3.28, 0.0, 31.46], [-4.93, -0.95, 30.45], [-1.65, -0.93, 30.24], [-5.11, 2.93, 27.95], [-4.6, 4.63, 28.39], [-3.74, -1.64, 46.52], [-7.9, 2.65, 47.25], [-6.5, -1.93, 44.69], [-3.33, -1.87, 44.76], [-6.51, -0.04, 43.71], [-4.94, -2.83, 43.53], [-9.81, 1.87, 42.5], [-6.55, 1.87, 42.59], [-9.81, 1.87, 40.57], [-6.55, -0.02, 40.57], [-6.55, 1.87, 40.57], [-8.18, 2.81, 40.57], [-9.81, 1.87, 38.6], [-6.55, 1.87, 38.6], [-6.55, -0.01, 37.52], [-8.18, 2.81, 37.52], [-6.55, -1.9, 36.44], [-6.55, 3.76, 36.44], [-6.55, -1.9, 34.46], [-6.55, -0.02, 34.46], [-6.55, 3.76, 34.46], [-8.18, 2.81, 34.46], [-6.57, -1.9, 32.52], [-6.52, 3.74, 32.47], [-6.54, -0.01, 31.49], [-4.94, -2.84, 31.45], [-6.54, -3.78, 30.38], [-6.58, 1.86, 30.25], [-6.66, 0.04, 27.86], [-6.46, 1.78, 28.39], [-8.64, 1.19, 46.52], [-9.53, -0.18, 47.25], [-11.4, 0.9, 44.69], [-8.23, 0.96, 44.76], [-8.14, -2.87, 43.71], [-9.84, -0.0, 43.53], [-11.45, -0.96, 42.5], [-8.18, -0.96, 42.59], [-11.45, -0.96, 40.57], [-8.18, -2.84, 40.57], [-8.18, -0.96, 40.57], [-9.81, -0.02, 40.57], [-11.45, -0.96, 38.6], [-8.18, -0.96, 38.6], [-8.18, -2.84, 37.52], [-9.81, -0.01, 37.52], [-11.45, 0.93, 36.44], [-8.18, 0.93, 36.44], [-11.45, 0.93, 34.46], [-8.18, -2.84, 34.46], [-8.18, 0.93, 34.46], [-9.81, -0.02, 34.46], [-8.2, -4.71, 32.51], [-8.18, 0.92, 32.5], [-8.17, -2.86, 31.42], [-9.86, -0.02, 31.39], [-11.46, -0.97, 30.38], [-8.15, -0.92, 30.32], [-8.25, -2.74, 28.01], [-8.02, -1.01, 28.48], [-10.28, -1.64, 46.52], [-11.17, -3.01, 47.25], [-3.23, 3.73, 44.69], [-9.86, -1.87, 44.76], [-3.24, 5.62, 43.71], [-1.67, 2.83, 43.53], [-3.28, 1.87, 42.5], [-9.82, -3.79, 42.59], [-3.28, 1.87, 40.57], [-3.28, 5.64, 40.57], [-9.81, -3.79, 40.57], [-1.65, 2.81, 40.57], [-3.28, 1.87, 38.6], [-9.81, -3.79, 38.6], [-3.28, 5.64, 37.52], [-1.65, 2.81, 37.52], [-3.28, 3.76, 36.44], [-9.81, -1.9, 36.44], [-3.28, 3.76, 34.46], [-3.28, 5.64, 34.46], [-9.81, -1.9, 34.46], [-1.65, 2.81, 34.46], [-3.32, 3.75, 32.5], [-9.79, -1.92, 32.48], [-3.24, 5.62, 31.42], [-1.66, 2.83, 31.37], [-3.29, 1.84, 30.34], [-9.82, -3.81, 30.24], [-13.0, -0.03, 27.88], [-9.53, -3.97, 28.39]], "largest_force_eV_per_A": 0.074}, "notes_on_the_results": {"warnings": ["Ag₂MoO₄'s bare levels, and so the dipole, are those of its partly filled plane, and may be far from a real surface's. So may the line-up, where the crystals hardly bond.", "InGaO₃'s bare levels, and so the dipole, are those of its partly filled plane, and may be far from a real surface's. So may the line-up, where the crystals hardly bond.", "The joined cell has rearranged, moving an atom of Ag in Ag₂MoO₄ by 1.9 Å, and another search could end elsewhere.", "Alone, the slab of Ag₂MoO₄ has rearranged, moving an atom of O by 1.9 Å. Its bare levels are that slab's, and the work is measured against it.", "Alone, the slab of InGaO₃ has rearranged, moving an atom of O by 2.7 Å. Its bare levels are that slab's, and the work is measured against it.", "The joined cell is the search's own, and wasn't started again from the lower bare film, so it may not be the lowest. A lower one would have a higher work, and could have another line-up and dipole.", "The comparison with measurements had each search's own bare slabs and joined cell, so it doesn't test a work that is found this way."]}, "run_times": ["structure search with the learned potential PET-MAD and D3 (232 atoms): 1,019 s on 16 vCPUs (AMD EPYC).", "r²SCAN+rVV10 potentials and edges of a bulk crystal in our DFT code, 2 runs (10 to 14 atoms): 6 to 8 s each on 16 vCPUs (AMD EPYC, Intel Xeon).", "HSE06 band edges of a bulk crystal in our DFT code, 2 runs (10 to 14 atoms): 8 to 13 s each on 16 vCPUs (AMD EPYC).", "r²SCAN+rVV10 relaxation of a slab in our DFT code, 5 runs (112 to 232 atoms): 118 to 1,701 s each on 16 vCPUs (AMD EPYC).", "r²SCAN+rVV10 single point of a slab in our DFT code, 5 runs (112 to 232 atoms): 73 to 412 s each on 16 vCPUs (AMD EPYC, Intel Xeon).", "r²SCAN+rVV10 relaxation of the film that starts from the table's slab in our DFT code (120 atoms): 309 s on 16 vCPUs (Intel Xeon).", "r²SCAN+rVV10 single point of the film that starts from the table's slab in our DFT code (120 atoms): 118 s on 16 vCPUs (Intel Xeon).", "HSE06 band edges of Ag₂MoO₄, at listed points and over the zone, in our DFT code (14 atoms): 23 s on 16 vCPUs (AMD EPYC).", "HSE06 band edges of InGaO₃, at listed points and over the zone, in our DFT code (10 atoms): 13 s on 16 vCPUs (AMD EPYC)."]}